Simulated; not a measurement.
{"subject": "Segregation of Pt to the Σ5 (210)[001] symmetric tilt boundary of Mo (bcc)", "series": ["Guests at the Σ5 (210)[001] symmetric tilt boundary of Mo (bcc), in which the guest changes", "Pt at the grain boundaries of Mo (bcc), in which the boundary changes", "Pt at the Σ5 (210)[001] symmetric tilt boundary of bcc metals, in which the host changes"], "method": "Plane-wave PAW r²SCAN, at a cutoff of 570 eV, with no spin–orbit coupling, zero-point energy or entropy. The periodic cell has 146 sites and one guest for every 0.89 nm² of the boundary, 7.0 Å from its images. Its size is fixed, and its second boundary, whose atoms are held, is 13.1 Å away. The learned potential PET-MAD proposed forms at the boundary from 38 starts. r²SCAN relaxed 11 of those forms, mostly the likeliest to be lowest. The perfect crystal, in a cell of 128 sites, was searched likewise. The starts had the guest both on sites and in holes, and an atom that it replaces goes to the perfect crystal. A guest beside a vacancy wasn't tried, and a large one may lie lower there. Relaxations ran to 0.015 eV/Å, looser than the program's default, on 4 k-points with a Gaussian smearing of 0.25 eV. Each energy is a single point on 24 k-points, at a smearing of 0.15 eV, with a search for lower electronic states, extrapolated to no smearing. In those the program solves a few k-points and interpolates to the rest, which isn't its default, and the search's trials take a coarser mesh. The other cells' meshes are about as dense. The other methods are such single points on r²SCAN's lowest structures, scaled to their own volume of Mo: PBEsol (330 eV, lengths × 0.9932) and RPBE (330 eV, lengths × 1.008). Neighbours are an element's atoms up to 1.25 times as far as its nearest. A segregation energy is a form's energy less that of the guest's lowest form in the perfect crystal, so a negative one means that the boundary binds it. Whether the guest would dissolve or precipitate isn't tested.", "known_errors": "In our tests on 14 cases in metals, twice the area moved the lowest segregation energy by 0.04 eV on average (6% of the mean size, and at most 0.20 eV), and the change in the work of separation by 0.05 eV on average (5% of the mean size, and at most 0.39 eV). Harder searches on other potentials found a form over 0.05 eV lower, in the bulk or at the boundary, in none of 40 random cases, and on the faces in 1 of 40.", "lab_check": "This sort missed its lab check, of segregation energies in metals. Differences between guests' enthalpies in one metal were off by 0.43 eV, or 139% of their measured size. The median of three of our higher-energy boundaries stood for a polycrystal. Ours is the lowest site's energy at 0 K, while a measurement is made hot, and averages over many sites.", "clean_boundary": {"method": "r²SCAN", "crystal": "bcc", "sigma": 5, "disorientation_deg": 36.87, "energy_J_m2": 2.16, "excess_volume_A": 0.24, "work_of_separation_J_m2": 4.6, "roomiest_hole_radius_A": 2.07, "roomiest_hole_radius_in_the_bulk_A": 1.76, "repeat_in_coincidence_cells": 4, "found_by": "A search of 8,089 trials on interatomic potentials, ranked by the learned PET-MAD, varied the grains' slide, the boundary's number of atoms and its repeat, at the crystal's composition. r²SCAN relaxed the lowest candidates, and this is the lowest of those that ended soundly, or the simplest that ties with it. Another form lies within 3% of its energy."}, "in_the_perfect_crystal": [{"form": "in place of Mo", "r²SCAN": {"site_without_the_guest": {"neighbours": "14 Mo at a mean 2.91 Å", "Voronoi_volume_A3": 15.6}, "guest_to_neighbours_A": {"Mo": [2.78, 2.78, 2.78, 2.78, 2.78, 2.78, 2.78, 2.79, 3.1, 3.1, 3.1, 3.1, 3.1, 3.1]}, "guest_Voronoi_volume_A3": 16.1, "largest_move_of_the_host_A": 0.06, "guest_Bader_charge_e": -1.36}}], "at_the_boundary": [{"form": "in place of Mo, 0.3 Å from the plane", "such_places_per_nm2": 2.25, "r²SCAN": {"site_without_the_guest": {"neighbours": "9 Mo at a mean 2.73 Å", "Voronoi_volume_A3": 15.8}, "guest_off_that_site_A": 0.37, "guest_to_neighbours_A": {"Mo": [2.57, 2.59, 2.61, 2.65, 2.69, 2.75, 2.76, 2.77, 2.89, 2.99]}, "guest_Voronoi_volume_A3": 15.5, "largest_move_of_the_host_A": 0.15, "guest_Bader_charge_e": -1.38, "segregation_energy_eV": -1.2}}, {"form": "in place of Mo, 0.5 Å from the plane", "such_places_per_nm2": 2.25, "r²SCAN": {"site_without_the_guest": {"neighbours": "9 Mo at a mean 2.75 Å", "Voronoi_volume_A3": 16.4}, "guest_off_that_site_A": 0.61, "guest_to_neighbours_A": {"Mo": [2.57, 2.59, 2.61, 2.65, 2.69, 2.74, 2.76, 2.78, 2.89, 2.99]}, "guest_Voronoi_volume_A3": 15.5, "largest_move_of_the_host_A": 0.5, "guest_Bader_charge_e": -1.38, "segregation_energy_eV": -1.19}}, {"form": "in place of Mo, 0.5 Å from the plane", "such_places_per_nm2": 1.13, "r²SCAN": {"site_without_the_guest": {"neighbours": "8 Mo at a mean 2.70 Å", "Voronoi_volume_A3": 16.4}, "guest_off_that_site_A": 0.95, "guest_to_neighbours_A": {"Mo": [2.56, 2.59, 2.61, 2.66, 2.69, 2.74, 2.76, 2.78, 2.89, 2.99]}, "guest_Voronoi_volume_A3": 15.5, "largest_move_of_the_host_A": 0.76, "guest_Bader_charge_e": -1.38, "segregation_energy_eV": -1.17}}, {"form": "in place of Mo, 1.4 Å from the plane (the roomiest site)", "such_places_per_nm2": 2.25, "r²SCAN": {"site_without_the_guest": {"neighbours": "15 Mo at a mean 3.06 Å", "Voronoi_volume_A3": 18.1}, "guest_off_that_site_A": 0.4, "guest_to_neighbours_A": {"Mo": [2.87, 2.87, 2.88, 2.89, 2.9, 2.93, 2.97, 2.98, 3.06, 3.06, 3.08, 3.17, 3.19]}, "guest_Voronoi_volume_A3": 18.3, "largest_move_of_the_host_A": 0.16, "guest_Bader_charge_e": -1.22, "segregation_energy_eV": -1.15}}, {"form": "in place of Mo, 1.0 Å from the plane", "such_places_per_nm2": 2.25, "r²SCAN": {"site_without_the_guest": {"neighbours": "11 Mo at a mean 2.83 Å", "Voronoi_volume_A3": 16.0}, "guest_to_neighbours_A": {"Mo": [2.66, 2.66, 2.67, 2.68, 2.73, 2.75, 2.81, 2.86, 3.02, 3.15, 3.16, 3.3]}, "guest_Voronoi_volume_A3": 16.3, "largest_move_of_the_host_A": 0.17, "guest_Bader_charge_e": -1.37, "segregation_energy_eV": -1.13}}, {"form": "in place of Mo, 1.4 Å from the plane", "such_places_per_nm2": 2.25, "r²SCAN": {"site_without_the_guest": {"neighbours": "14 Mo at a mean 3.03 Å", "Voronoi_volume_A3": 17.8}, "guest_off_that_site_A": 0.44, "guest_to_neighbours_A": {"Mo": [2.87, 2.87, 2.89, 2.9, 2.9, 2.92, 2.97, 2.98, 3.07, 3.07, 3.07, 3.17, 3.18]}, "guest_Voronoi_volume_A3": 18.3, "largest_move_of_the_host_A": 0.52, "guest_Bader_charge_e": -1.22, "segregation_energy_eV": -1.12}}, {"form": "in place of Mo, 2.5 Å from the plane (the tightest site)", "such_places_per_nm2": 2.25, "r²SCAN": {"site_without_the_guest": {"neighbours": "13 Mo at a mean 2.85 Å", "Voronoi_volume_A3": 15.2}, "guest_to_neighbours_A": {"Mo": [2.65, 2.66, 2.71, 2.72, 2.76, 2.76, 2.92, 2.92, 2.95, 3.0, 3.05, 3.06, 3.12]}, "guest_Voronoi_volume_A3": 15.8, "largest_move_of_the_host_A": 0.17, "guest_Bader_charge_e": -1.38, "segregation_energy_eV": -0.91}}], "lowest_form": {"segregation_energy_eV": {"r²SCAN": -1.2, "PBEsol": -1.12, "RPBE": -1.12}, "agreement": "The methods agree on the sign. In r²SCAN, PBEsol and RPBE the boundary binds the guest. They span 0.08 eV, or 7% of the largest."}, "cohesion": {"method": "The cell is parted at the weakest cut that was found for the clean boundary (others may be as weak) by 13 Å of vacuum, with a dipole correction, and relaxed. The change in the work of separation is the guest's energy on the faces less that in its lowest form at the boundary (Rice and Wang's measure), so a positive one strengthens it and a negative one embrittles it. This is ideal brittle parting, with no plasticity, and it matters only as far as the guest gathers there. r²SCAN relaxed 3 of the potential's forms on the faces. Some places that would also draw an added Mo atom out of the perfect crystal aren't counted for an added guest.", "lab_check": "This sort passed its lab check, of the sign of a guest's effect on cohesion in metals. Most of those measurements are loose, and the size of the change is unchecked.", "doubts": ["Some of these results are doubtful; see the notes after them."], "with_the_guest_in_its_lowest_form_on_or_just_under_either_face": {"form": "in place of Mo, in the outermost plane of a face", "r²SCAN": {"site_without_the_guest": {"neighbours": "7 Mo at a mean 2.79 Å"}, "guest_to_neighbours_A": {"Mo": [2.65, 2.65, 2.71, 2.71, 2.91, 3.07, 3.08, 3.08]}, "largest_move_of_the_host_A": 0.13, "guest_Bader_charge_e": -1.12, "change_in_work_function_eV": 0.1, "segregation_energy_eV": -1.89}, "change_in_work_of_separation_eV_per_guest": {"r²SCAN": -0.69, "PBEsol": -0.65, "RPBE": -0.74}, "at_this_coverage": {"r²SCAN": {"J_m2": -0.12, "percent_of_the_clean_work": -2.7}}, "agreement": "The methods agree on the sign. In r²SCAN, PBEsol and RPBE it lowers the work of separation of the boundary. They span 0.09 eV, or 12% of the largest."}, "with_the_guest_left_where_that_cut_finds_it": "the same form", "notes_on_the_results": {"doubts": ["Relaxed again without the guest, the host of the lowest form on the faces ends in another form, 0.25 eV below the clean parted cell in r²SCAN. The guest's energies there count from that host. If it takes that form only once the guest has gone, they're too high by as much."]}}, "structure": {"about": "The lowest form at the boundary, relaxed in r²SCAN, in Å, from the guest outwards. The boundary is normal to z.", "cell": [[12.603, 0.0, 0.0], [0.0, 7.045, 0.0], [0.0, 0.0, 26.192]], "atoms": "Pt 0.00 0.00 0.00; Mo 2.48 0.43 0.52; Mo -2.52 0.34 0.45; Mo -1.55 0.66 -1.99; Mo 1.66 0.65 -1.96; Mo 0.04 -2.19 1.56; Mo -1.51 -2.23 -0.54; Mo 0.03 0.66 2.68; Mo 1.61 -2.18 -0.53; Mo 0.06 2.71 -1.00; Mo 0.05 -1.49 -2.59; Mo -1.54 2.72 1.97; Mo 1.61 2.74 2.00; Mo -3.15 -2.09 1.53; Mo -1.55 -1.44 3.53; Mo 3.22 -2.07 1.53; Mo 1.61 -1.43 3.54; Mo 0.06 1.35 -3.97; Mo -3.15 2.70 -0.94; Mo -3.07 -1.49 -2.57; Mo 3.25 2.69 -0.91; Mo -3.17 0.67 2.88; Mo 3.19 -1.49 -2.55; Mo 3.22 0.69 2.93; Mo -1.51 3.43 -3.23; Mo 1.62 3.43 -3.21; Mo -1.51 -0.79 -4.69; Mo -4.61 0.64 -1.85; Mo 1.63 -0.79 -4.67; Mo 4.99 0.33 0.74; Mo -5.06 0.32 0.66; Mo 4.75 0.63 -1.79; Mo -4.65 -2.10 -0.53; Mo -3.11 1.36 -3.96; Mo 4.76 -2.09 -0.52; Mo 3.22 1.37 -3.94; Mo -1.53 1.37 4.89; Mo 1.59 1.38 4.91; Mo 0.03 3.44 4.18; Mo 0.03 -0.75 5.59; Mo -4.69 2.76 1.97; Mo 4.75 2.78 1.98; Mo 0.06 -2.89 -5.36; Mo -4.72 -1.46 3.57; Mo 4.77 -1.45 3.59; Mo -3.11 3.46 4.19; Mo 3.17 3.47 4.21; Mo -3.12 -0.76 5.64; Mo 3.18 -0.76 5.66; Mo -1.52 2.05 -6.08; Mo 1.63 2.05 -6.06; Mo -4.67 3.44 -3.19; Mo -4.67 -0.78 -4.64; Mo 4.79 3.44 -3.17; Mo 4.79 -0.77 -4.62; Mo 0.06 -0.06 -6.79; Mo -6.27 -2.14 1.54; Mo -3.09 -2.88 -5.35; Mo 3.21 -2.88 -5.33; Mo -6.26 2.68 -0.90; Mo -6.24 -1.47 -2.54; Mo -4.69 1.38 4.95; Mo -6.27 0.69 2.99; Mo 4.75 1.38 4.97; Mo -1.55 -2.87 6.31; Mo 1.60 -2.86 6.32; Mo 0.03 2.07 7.01; Mo -3.09 -0.05 -6.78; Mo 3.21 -0.05 -6.75; Mo -6.24 1.36 -3.91; Mo -1.54 -0.03 7.72; Mo -4.66 2.05 -6.03; Mo 1.60 -0.03 7.74; Mo 1.63 -2.16 -7.46; Mo -1.52 -2.16 -7.49; Mo 4.79 2.06 -6.01; Mo -3.12 2.07 7.03; Mo 3.18 2.08 7.05; Mo -6.27 3.47 4.24; Mo -4.70 -2.87 6.35; Mo 4.75 -2.87 6.36; Mo -6.27 -0.76 5.70; Mo 0.06 2.75 -8.19; Mo 0.03 -2.14 8.39; Mo -6.24 -2.88 -5.32; Mo -4.67 -2.16 -7.42; Mo 4.79 -2.15 -7.40; Mo 1.64 0.68 -8.90; Mo -4.70 -0.04 7.77; Mo -1.51 0.68 -8.93; Mo 4.75 -0.04 7.78; Mo -3.08 2.75 -8.18; Mo 3.20 2.75 -8.15; Mo -6.24 -0.05 -6.74; Mo -3.13 -2.14 8.42; Mo 3.18 -2.14 8.45; Mo -1.55 2.76 9.13; Mo 0.07 -1.46 -9.57; Mo 1.61 2.77 9.14; Mo -6.28 2.07 7.08; Mo 0.03 0.68 9.85; Mo -4.66 0.67 -8.87; Mo 4.79 0.67 -8.85; Mo -3.10 -1.46 -9.56; Mo 3.23 -1.45 -9.53; Mo -3.12 0.68 9.87; Mo 3.18 0.69 9.89; Mo -6.24 2.75 -8.13; Mo -4.71 2.76 9.17; Mo 4.75 2.76 9.19; Mo -1.53 -1.45 10.50; Mo 1.58 -1.44 10.52; Mo -6.28 -2.15 8.48; Mo 1.68 3.47 -10.23; Mo -1.53 3.48 -10.32; Mo 0.04 1.46 -11.19; Mo -6.25 -1.46 -9.51; Mo 0.02 3.45 11.11; Mo -4.68 -1.45 10.55; Mo 3.18 1.40 -11.12; Mo -3.06 1.42 -11.17; Mo 4.75 -1.45 10.56; Mo -4.68 3.45 -10.15; Mo 4.79 3.45 -10.12; Mo 1.66 -0.80 -11.57; Mo -1.53 -0.83 -11.59; Mo -6.28 0.69 9.93; Mo -3.10 3.46 11.14; Mo 3.13 3.47 11.22; Mo -1.57 1.37 12.08; Mo 1.63 1.40 12.12; Mo -4.70 -0.80 -11.56; Mo 4.79 -0.76 -11.55; Mo 0.02 -0.76 12.55; Mo -6.22 1.37 -11.09; Mo -3.09 -0.80 12.55; Mo 3.15 -0.80 12.56; Mo -4.73 1.42 12.16; Mo 4.78 1.46 12.19; Mo 1.16 -3.22 -12.73; Mo -1.41 -3.21 -12.89; Mo 3.66 -3.22 -12.47; Mo -6.27 3.49 11.32; Mo -3.89 -3.30 -12.60; Mo -6.26 -0.83 12.58; Mo 6.22 -3.21 -12.31"}, "run_times": ["relaxations with the learned potential PET-MAD, which propose the guest's sites, 3 runs (128 to 146 atoms): 104 to 165 s each on 16 vCPUs (AMD EPYC, Intel Xeon).", "r²SCAN relaxation, 4 runs (128 to 129 atoms): 215 to 1,170 s each on 8 vCPUs (AMD EPYC, Intel Xeon).", "r²SCAN single point, with a search for lower electronic states, in the DFT code, 10 runs (128 to 146 atoms): 343 to 2,455 s each on 16 vCPUs (AMD EPYC, Intel Xeon).", "PBEsol stresses of the perfect crystal, for its lattice, in the DFT code (1 atoms): 5 s on 16 vCPUs (AMD EPYC).", "PBEsol single point, with a search for lower electronic states, in the DFT code, 5 runs (128 to 146 atoms): 23 to 45 s each on one H100.", "RPBE stresses of the perfect crystal, for its lattice, in the DFT code (1 atoms): 4 s on 16 vCPUs (AMD EPYC).", "RPBE single point, with a search for lower electronic states, in the DFT code, 5 runs (128 to 146 atoms): 15 to 53 s each on one H100.", "r²SCAN relaxation, 20 runs (146 to 147 atoms): 226 to 1,896 s each on 16 vCPUs (AMD EPYC, Intel Xeon).", "r²SCAN relaxation (146 atoms): 27 s on one H100.", "PBEsol single point, with a search for lower electronic states, in the DFT code, 2 runs (146 atoms): 500 to 702 s each on 16 vCPUs (AMD EPYC, Intel Xeon).", "RPBE single point, with a search for lower electronic states, in the DFT code, 2 runs (146 atoms): 340 to 456 s each on 16 vCPUs (AMD EPYC, Intel Xeon).", "r²SCAN relaxation (146 atoms): 21 s on one H200.", "r²SCAN single point, with a search for lower electronic states, in the DFT code (146 atoms): 84 s on one H200.", "r²SCAN single point, with a search for lower electronic states, in the DFT code, 4 runs (146 atoms): 94 to 154 s each on one H100."]}